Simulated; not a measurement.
{"material": "P-42₁m BaSe₃(100) on R-3c Ga₂O₃(0001)", "family": "junctions of semiconductors and insulators", "design": {"substrate": "Ga2O3 R-3c", "film": "BaSe3", "fit": 1}, "method": "One abrupt interface between two stoichiometric slabs in vacuum, at 0 K, with the film strained to the substrate. Indices are on the axes of each space group's standard setting. Each crystal was relaxed beforehand in r²SCAN+rVV10 in VASP. The learned potential PET-MAD ranked its faces and endings, and with D3 chose the arrangement, and but for magnetic metals and some other magnets set the film's thinning and inner displacements and each slab's far face, which DFT holds as they are. r²SCAN+rVV10 in our DFT code (PAW, 480 eV, dipole correction) relaxed up to 6 Å on each side of the interface, and the same atoms of each slab alone, for up to three pairs of endings. The values are those of the pair with the highest work of separation less the cost of its two cuts, which is the potential's less what the bare slabs gain in DFT. Band edges are those of the unstrained bulk crystals in HSE06, plus any spin–orbit shift from r²SCAN in VASP, lined up by the atoms' potentials in each slab's middle, and followed to the interface along any field there.", "check_against_measurements": {"summary": "The valence offsets were compared with published measurements on 103 pairs, whatever face was measured, and the conduction offsets on 40, many of them derived from measured gaps. They were 0.91 and 0.93 eV off (root mean square). Half of the valence offsets were within 0.38 eV, but 19 missed by over 1 eV, and the worst by 3.9 eV. Sorted afterwards, those with a face that is said to be made neutral by a partly filled plane, or with a warning of a field, did no better than predicting no change, and those with a gap of over 6 eV were about 1.2 eV off. The work and the dipole are unchecked. About a fifth of the library was added after this comparison: most of its magnets, ordered alloys and semimetals, every crystal of over 24 atoms, and those with Pr, Nd or a noble gas.", "properties": {"valence offset": {"bar": "missed, with a mean error in a change of 0.92 eV, against a bar of 0.35 and 1.76 for predicting no change", "least_change_taken_as_resolved": "0.95 eV"}, "conduction offset": {"bar": "missed, with a mean error in a change of 0.70 eV, against a bar of 0.35 and 1.42 for predicting no change", "least_change_taken_as_resolved": "0.95 eV"}}}, "known_limit": "Our DFT code often warns that a k-mesh, which is shifted off Γ, lacks the crystal's symmetry. For 107 bulk crystals with that warning, the HSE06 gaps were within 0.1 eV of VASP's. Its effect on the slabs is untested.", "warnings": ["Nothing tests how far the two crystals would react in time, or whether this interface could be grown. Other faces, endings or oxygen contents can give very different values."], "caution": "Some of these results are doubtful; see the notes after them.", "substrate": {"formula": "Ga2O3", "space_group": "R-3c", "lattice_lengths_A": [4.985, 4.985, 13.421], "face": "(0001)", "cells_in_the_ending": 1, "outer_planes_before_relaxing": "Ga, O₃ at 0.8 Å, Ga at 1.6 Å, Ga at 2.2 Å", "on_the_relaxed_bare_face": "each element's outermost atom lies at a depth of 0.0 Å for Ga and 0.1 Å for O", "hse06_gap_eV": 4.63, "r2scan_rvv10_gap_without_spin_orbit_coupling_eV": 3.53, "spin_orbit_coupling_included": true, "bare_ionisation_energy_eV": 7.95, "bare_electron_affinity_eV": 3.32}, "film": {"formula": "BaSe3", "space_group": "P-42_1m", "lattice_lengths_A": [7.308, 7.308, 4.229], "face": "(100)", "cells_in_the_ending": 1, "outer_planes_before_relaxing": "Se, BaSe at 1.4 Å, Se at 2.8 Å", "on_the_relaxed_bare_face": "each element's outermost atom lies at a depth of 0.0 Å for Se and 1.7 Å for Ba", "note": "The lattice lengths are the unstrained crystal's, and the bare levels the strained film's.", "hse06_gap_eV": 1.86, "r2scan_rvv10_gap_without_spin_orbit_coupling_eV": 1.33, "spin_orbit_coupling_included": true, "bare_ionisation_energy_eV": 5.92, "bare_electron_affinity_eV": 4.06}, "fit": "2 cells of BaSe₃(100) on 3 of Ga₂O₃(0001), with [011] along [10-10], in 64.6 Å² and 176 atoms; the film is strained by +2.3% and +2.1% in the plane and −1.9% along its normal", "values": {"valence_offset_eV": 3.29, "conduction_offset_eV": 0.51, "work_of_separation_J_per_m2": 0.83, "shortest_distance_across_A": 2.38, "interface_dipole_eV": 1.26, "alignment": "staggered (type II), with the lower conduction edge in Ga₂O₃ and the higher valence edge in BaSe₃"}, "standard_errors": {}, "definitions": {"valence_offset_eV": "The film's valence edge less the substrate's.", "conduction_offset_eV": "The film's conduction edge less the substrate's.", "work_of_separation_J_per_m2": "The energy to part the interface into two relaxed slabs, with the film still strained.", "shortest_distance_across_A": "The shortest distance between an atom of the substrate and one of the film.", "interface_dipole_eV": "How far joining raises the film's levels against the substrate's, from where a common vacuum level puts them."}, "search": ["the learned potential PET-MAD, with D3's dispersion, relaxed 32 placings, and has a work of separation of 0.93 J/m² for this one", "Ga₂O₃ ends, before relaxing and in one cell of its face, in Ga, O₃ at 0.8 Å, Ga at 1.6 Å, Ga at 2.2 Å", "BaSe₃ ends, before relaxing and in one cell of its face, in Se, BaSe at 1.4 Å, Se at 2.8 Å"], "other_endings": [], "bonding": "shortest distance across 2.38 Å (Se–Ga, the film's atom first); contacts within 1.17 times their covalent radii and 0.7 Å of both atoms' shortest: Se–Ga 3.1 per nm² at 2.38–2.41 Å, Ba–O 9.3 per nm² at 2.73–3.11 Å", "structure": {"cell_A": [[0.0, 8.635, 0.0], [-7.478, -4.318, 0.0], [0.0, 0.0, 56.0]], "symbols": "Ga O O O Ga Ga O O O Ga Ga O O O Ga Ga O O O Ga Ga O O O Ga Ga O O O Ga Ga O O O Ga Ga O O O Ga Ga O O O Ga Ga O O O Ga Ga O O O Ga Ga O O O Ga Ga O O O Ga Ga O O O Ga Ga O O O Ga Ga O O O Ga Ga O O O Ga Ga O O O Ga Ga O O O Ga Ga O O O Ga Ga O O O Ga Ga O O O Ga Ga O O O Ga Ga O O O Ga Se Ba Se Se Se Ba Se Se Se Ba Se Se Se Ba Se Se Se Ba Se Se Se Ba Se Se Se Ba Se Se Se Ba Se Se Se Ba Se Se Se Ba Se Se Se Ba Se Se Se Ba Se Se Se Ba Se Se Se Ba Se Se", "substrate_atoms": 120, "positions_from_the_learned_potential_A": [[-4.99, 2.88, 6.94], [-3.22, 2.94, 7.08], [-5.92, 4.38, 7.08], [-0.83, 1.32, 7.08], [-2.49, 1.44, 7.97], [-2.49, 4.32, 8.32], [-1.73, 2.78, 9.32], [-4.03, 1.43, 9.32], [-1.72, 0.11, 9.32], [-4.99, 2.88, 10.17], [-2.49, 1.44, 10.74], [-5.74, 1.57, 11.57], [-3.47, 2.88, 11.57], [-5.74, 4.19, 11.57], [-2.49, 4.32, 12.39], [-4.99, 2.88, 12.98], [-4.23, 1.31, 13.8], [-4.01, 4.32, 13.8], [-1.74, 3.01, 13.8], [-2.49, 1.44, 14.63], [-2.49, 4.32, 15.22], [-3.25, 0.13, 16.04], [-0.98, 1.44, 16.04], [-3.25, 2.75, 16.04], [-4.99, 2.88, 16.87], [-2.49, 1.44, 17.45], [-4.22, 4.2, 18.31], [-6.51, 2.88, 18.33], [-4.21, 1.54, 18.31], [-2.48, 4.27, 19.11], [-4.98, 2.88, 19.71], [-3.24, 3.01, 20.51], [-5.94, 4.35, 20.59], [-0.73, 1.32, 20.57], [-2.44, 1.48, 21.55], [-2.49, 4.33, 21.88], [-1.78, 2.83, 22.71], [-4.0, 1.33, 22.67], [-1.56, 0.07, 22.89], [-4.87, 2.76, 23.3], [-0.0, 2.88, 6.94], [-5.71, -1.38, 7.08], [-0.94, 4.38, 7.08], [-3.32, 5.63, 7.08], [-4.99, 5.76, 7.97], [-4.99, 0.0, 8.32], [-4.22, -1.54, 9.32], [-6.53, -2.88, 9.32], [-4.21, 4.42, 9.32], [-0.0, 2.88, 10.17], [-4.99, -2.88, 10.74], [-0.76, 1.57, 11.57], [-5.97, -1.44, 11.57], [-0.76, 4.19, 11.57], [-4.99, -0.0, 12.39], [-0.0, 2.88, 12.98], [-6.72, -3.01, 13.8], [-6.5, -0.0, 13.8], [-4.23, -1.31, 13.8], [-4.99, 5.76, 14.63], [-4.99, -0.0, 15.22], [-5.74, 4.45, 16.04], [-3.47, 5.76, 16.04], [-5.74, -1.57, 16.04], [-0.0, 2.88, 16.87], [-4.99, 5.76, 17.45], [-6.74, -0.13, 18.28], [-1.5, 2.86, 18.29], [-6.71, -2.74, 18.3], [-5.04, 0.0, 19.08], [-0.0, 2.89, 19.72], [-5.72, -1.33, 20.54], [-0.96, 4.35, 20.52], [-3.26, 5.73, 20.63], [-5.01, -2.86, 21.56], [-5.02, -0.01, 21.9], [-4.23, -1.51, 22.82], [-6.56, -2.84, 23.0], [-4.18, 4.4, 22.8], [-0.09, 2.99, 23.37], [-2.49, 7.2, 6.94], [-0.73, 7.26, 7.08], [-3.43, 0.06, 7.08], [-5.82, 1.32, 7.08], [-0.0, 5.76, 7.97], [-0.0, 0.0, 8.32], [-6.71, 2.78, 9.32], [-1.54, 5.75, 9.32], [-6.7, 0.11, 9.32], [-2.49, -1.44, 10.17], [-0.0, 5.76, 10.74], [-3.25, 5.89, 11.57], [-0.98, 7.2, 11.57], [-3.25, -0.13, 11.57], [-0.0, 8.64, 12.39], [-2.49, 7.2, 12.98], [-1.74, 5.63, 13.8], [-1.51, -0.0, 13.8], [-6.72, 3.01, 13.8], [-0.0, 5.76, 14.63], [-0.0, 8.64, 15.22], [-0.76, 4.45, 16.04], [-5.97, 1.44, 16.04], [-0.76, 7.07, 16.04], [-2.49, 7.2, 16.87], [-0.0, 5.76, 17.45], [-1.7, -0.13, 18.29], [-4.01, -1.41, 18.29], [-1.75, 5.86, 18.28], [-7.46, -4.28, 19.14], [-2.46, 7.17, 19.55], [-0.8, 7.27, 20.63], [-3.26, -0.13, 20.71], [-5.73, 1.3, 20.51], [-7.45, 1.43, 21.55], [-7.39, -4.24, 21.96], [-6.66, 2.84, 22.82], [-1.61, 5.78, 22.82], [-6.66, 0.14, 22.75], [-2.49, -1.35, 22.2], [-0.66, 1.06, 49.06], [-5.35, 4.8, 47.37], [-0.27, 3.02, 47.79], [-2.15, 3.73, 46.45], [-0.47, 0.59, 45.34], [-7.19, -0.63, 44.07], [-0.88, 7.3, 43.97], [-2.74, 4.53, 42.66], [-0.73, 1.37, 41.83], [-5.26, 4.72, 40.45], [-0.31, 3.26, 40.45], [-2.18, 3.84, 39.08], [-0.44, 0.52, 38.24], [-7.13, -0.67, 36.87], [-0.87, 7.26, 36.86], [-2.74, 4.53, 35.49], [-0.73, 1.37, 34.66], [-5.26, 4.72, 33.28], [-0.31, 3.26, 33.28], [-2.18, 3.84, 31.91], [-0.44, 0.52, 31.08], [-7.15, -0.69, 29.82], [-0.8, 7.14, 29.86], [-2.67, 4.56, 28.29], [-6.86, -3.15, 27.25], [-4.39, 5.71, 25.09], [-6.47, -0.89, 26.61], [-0.96, 3.98, 25.44], [-4.4, -1.09, 49.06], [-1.61, 6.96, 47.37], [-4.01, 0.86, 47.79], [-5.89, 1.57, 46.45], [-4.21, -1.57, 45.34], [-3.45, 1.53, 44.07], [-4.62, 5.14, 43.97], [-6.48, 2.37, 42.66], [-4.47, -0.79, 41.83], [-1.52, 6.88, 40.45], [-4.05, 1.1, 40.45], [-5.91, 1.68, 39.08], [-4.18, -1.64, 38.24], [-3.39, 1.49, 36.87], [-4.6, 5.11, 36.86], [-6.48, 2.37, 35.49], [-4.47, -0.79, 34.66], [-1.52, 6.88, 33.28], [-4.05, 1.1, 33.28], [-5.91, 1.68, 31.91], [-4.18, -1.64, 31.08], [-3.37, 1.48, 29.64], [-4.4, 4.99, 29.82], [-6.57, 2.4, 28.29], [-3.12, -0.77, 27.19], [-0.55, 7.31, 25.11], [-2.67, 1.35, 26.27], [-4.78, 2.5, 25.72]], "relaxed_positions_A": [[-4.99, 2.88, 6.94], [-3.22, 2.94, 7.08], [-5.92, 4.38, 7.08], [-0.83, 1.32, 7.08], [-2.49, 1.44, 7.97], [-2.49, 4.32, 8.32], [-1.73, 2.78, 9.32], [-4.03, 1.43, 9.32], [-1.72, 0.11, 9.32], [-4.99, 2.88, 10.17], [-2.49, 1.44, 10.74], [-5.74, 1.57, 11.57], [-3.47, 2.88, 11.57], [-5.74, 4.19, 11.57], [-2.49, 4.32, 12.39], [-4.99, 2.88, 12.98], [-4.23, 1.31, 13.8], [-4.01, 4.32, 13.8], [-1.74, 3.01, 13.8], [-2.49, 1.44, 14.63], [-2.49, 4.32, 15.22], [-3.25, 0.13, 16.04], [-0.98, 1.44, 16.04], [-3.25, 2.75, 16.04], [-4.99, 2.88, 16.87], [-2.49, 1.44, 17.45], [-4.22, 4.19, 18.28], [-6.5, 2.88, 18.3], [-4.22, 1.54, 18.29], [-2.48, 4.27, 19.11], [-4.98, 2.88, 19.72], [-3.24, 3.01, 20.48], [-5.95, 4.36, 20.56], [-0.73, 1.32, 20.53], [-2.44, 1.48, 21.55], [-2.5, 4.34, 21.87], [-1.76, 2.84, 22.67], [-4.01, 1.36, 22.61], [-1.57, 0.09, 22.84], [-4.88, 2.76, 23.33], [-0.0, 2.88, 6.94], [-5.71, -1.38, 7.08], [-0.94, 4.38, 7.08], [-3.32, 5.63, 7.08], [-4.99, 5.76, 7.97], [-4.99, 0.0, 8.32], [-4.22, -1.54, 9.32], [-6.53, -2.88, 9.32], [-4.21, 4.42, 9.32], [-0.0, 2.88, 10.17], [-4.99, -2.88, 10.74], [-0.76, 1.57, 11.57], [-5.97, -1.44, 11.57], [-0.76, 4.19, 11.57], [-4.99, 0.0, 12.39], [0.0, 2.88, 12.98], [-6.72, -3.01, 13.8], [-6.5, 0.0, 13.8], [-4.23, -1.31, 13.8], [-4.99, 5.76, 14.63], [-4.99, 0.0, 15.22], [-5.74, 4.45, 16.04], [-3.47, 5.76, 16.04], [-5.74, -1.57, 16.04], [0.0, 2.88, 16.87], [-4.99, 5.76, 17.45], [-6.73, -0.13, 18.25], [-1.5, 2.86, 18.27], [-6.71, -2.75, 18.28], [-5.04, -0.0, 19.08], [0.0, 2.89, 19.72], [-5.72, -1.33, 20.51], [-0.96, 4.36, 20.48], [-3.27, 5.72, 20.59], [-5.01, -2.86, 21.57], [-5.03, -0.01, 21.89], [-4.24, -1.51, 22.8], [-6.56, -2.84, 22.94], [-4.18, 4.4, 22.77], [-0.09, 2.99, 23.38], [-2.49, 7.2, 6.94], [-0.73, 7.26, 7.08], [-3.43, 0.06, 7.08], [-5.82, 1.32, 7.08], [-0.0, 5.76, 7.97], [-0.0, 0.0, 8.32], [-6.71, 2.78, 9.32], [-1.54, 5.75, 9.32], [-6.7, 0.11, 9.32], [-2.49, -1.44, 10.17], [-0.0, 5.76, 10.74], [-3.25, 5.89, 11.57], [-0.98, 7.2, 11.57], [-3.25, -0.13, 11.57], [0.0, 8.64, 12.39], [-2.49, 7.2, 12.98], [-1.74, 5.63, 13.8], [-1.51, 0.0, 13.8], [-6.72, 3.01, 13.8], [0.0, 5.76, 14.63], [0.0, 8.64, 15.22], [-0.76, 4.45, 16.04], [-5.97, 1.44, 16.04], [-0.76, 7.07, 16.04], [-2.49, 7.2, 16.87], [0.0, 5.76, 17.45], [-1.71, -0.14, 18.27], [-4.01, -1.42, 18.27], [-1.76, 5.86, 18.25], [-7.46, -4.29, 19.13], [-2.46, 7.16, 19.55], [-0.79, 7.28, 20.58], [-3.27, -0.13, 20.67], [-5.74, 1.3, 20.47], [-7.45, 1.44, 21.54], [-7.39, -4.25, 21.95], [-6.67, 2.84, 22.78], [-1.6, 5.79, 22.77], [-6.68, 0.12, 22.7], [-2.51, -1.34, 22.22], [-0.69, 1.11, 49.08], [-5.37, 4.85, 47.39], [-0.29, 3.06, 47.82], [-2.18, 3.78, 46.47], [-0.5, 0.63, 45.37], [-7.21, -0.58, 44.1], [-0.9, 7.35, 43.99], [-2.76, 4.58, 42.69], [-0.76, 1.41, 41.85], [-5.28, 4.77, 40.48], [-0.33, 3.31, 40.47], [-2.2, 3.88, 39.1], [-0.46, 0.57, 38.27], [-7.16, -0.62, 36.89], [-0.89, 7.31, 36.89], [-2.76, 4.58, 35.52], [-0.76, 1.41, 34.68], [-5.28, 4.77, 33.31], [-0.33, 3.31, 33.31], [-2.2, 3.88, 31.94], [-0.46, 0.57, 31.1], [-7.18, -0.63, 29.89], [-0.89, 7.21, 29.86], [-2.71, 4.64, 28.31], [-6.92, -3.2, 27.25], [-4.39, 5.69, 25.17], [-6.5, -0.91, 26.66], [-0.95, 3.95, 25.41], [-4.42, -1.05, 49.08], [-1.63, 7.01, 47.39], [-4.03, 0.9, 47.82], [-5.92, 1.62, 46.47], [-4.24, -1.53, 45.37], [-3.47, 1.58, 44.1], [-4.64, 5.19, 43.99], [-6.5, 2.42, 42.69], [-4.5, -0.74, 41.85], [-1.55, 6.93, 40.48], [-4.07, 1.15, 40.47], [-5.94, 1.72, 39.1], [-4.2, -1.59, 38.27], [-3.42, 1.53, 36.89], [-4.63, 5.15, 36.89], [-6.5, 2.42, 35.52], [-4.5, -0.74, 34.68], [-1.55, 6.93, 33.31], [-4.07, 1.15, 33.31], [-5.94, 1.72, 31.94], [-4.2, -1.59, 31.1], [-3.4, 1.54, 29.73], [-4.5, 5.08, 29.78], [-6.63, 2.46, 28.31], [-3.1, -0.76, 27.18], [-0.53, 7.31, 25.18], [-2.56, 1.35, 26.33], [-4.74, 2.49, 25.7]], "largest_force_eV_per_A": 0.069}, "notes_on_the_results": {"warnings": ["The joined cell has rearranged, moving an atom of Ga in Ga₂O₃ by 1.4 Å and an atom of Se in BaSe₃ by 1.7 Å, and another search could end elsewhere."]}, "run_times": ["structure search with the learned potential PET-MAD and D3 (176 atoms): 493 s on 16 vCPUs (Intel Xeon).", "r²SCAN+rVV10 potentials and edges of a bulk crystal in our DFT code, 2 runs (8 to 10 atoms): 5 to 6 s each on 16 vCPUs (AMD EPYC).", "HSE06 band edges of a bulk crystal in our DFT code, 2 runs (8 to 10 atoms): 7 to 23 s each on 16 vCPUs (AMD EPYC).", "r²SCAN+rVV10 relaxation of a slab in our DFT code, 3 runs (56 to 176 atoms): 80 to 701 s each on 16 vCPUs (Intel Xeon).", "r²SCAN+rVV10 single point of a slab in our DFT code, 3 runs (56 to 176 atoms): 140 to 792 s each on 16 vCPUs (Intel Xeon)."]}